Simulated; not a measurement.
{"formula": "K2PtH2F8", "space_group": "P2_1/c", "property": "orbital make-up of the electronic states", "method": {"name": "r²SCAN, with Löwdin's projections of the states", "program": "our DFT code", "known_error": "In our tests on 61 crystals, our DFT code and VASP agreed within 0.05 eV on a centre and 1 point on a share nine times in ten, but another choice of orbitals often changes a share by 10 to 60% of itself, and typically moves a centre by 0.1 eV, or by 0.3 for an early metal's d and 0.7 for a metal's p."}, "notes": ["Our DFT code projects the states on free atoms' orbitals, made orthogonal by Löwdin's method, and our own script averages over energy, so counts and shares are approximate.", "A shell's centre is the mean energy of the middle 80% of its filled states, over all its element's atoms, and its marks are the means around their 10% and 90% points. Its count includes its share of the bonds, so a formally empty shell has one too.", "What a shell has below the lowest energy that is counted, as in the 2s bands of N, O and F, is left out, so its count can be short.", "Energies are from the valence-band top, and states are counted down to −12 eV, or −17 for K 3p. A shell may have gaps between its marks, so its centre is a mean and needn't be a level. Weight in a distant band can pull a mark far out, and the centre too.", "The shares of the highest filled and the lowest empty state are means over any states that are degenerate with them. Those within 0.3 eV can differ, since a flatter band nearby can outweigh that state.", "The rest of the states lies in shells that aren't named, such as most elements' outer s, or in no orbital, as between the atoms. Most metals' empty p shells aren't projected on, so their neighbours' counts and shares take in part of that weight.", "These states are calculated without spin–orbit coupling, which would split Pt 5d.", "The remaining notes are on the crystal's structure and ground state.", "In our tests on compounds of Rh, Ir, Pd, Pt or Au with oxygen or a halogen, the gap in r²SCAN was typically 30 to 50% narrower than HSE06's, which may itself be too wide.", "With spin–orbit coupling a gap in r²SCAN is usually too narrow, so it needn't be nearer the real one than the gap without."], "values": {"filled_shells": {"K 3p": {"electrons_per_atom": 6.0, "centre_eV": -10.79, "lower_mark_eV": -10.8, "upper_mark_eV": -10.7}, "Pt 5d": {"electrons_per_atom": 7.4, "centre_eV": -3.23, "lower_mark_eV": -6.3, "upper_mark_eV": -0.1}, "H 1s": {"electrons_per_atom": 0.3, "centre_eV": -7.28, "lower_mark_eV": -7.5, "upper_mark_eV": -6.4}, "F 2p": {"electrons_per_atom": 5.6, "centre_eV": -3.59, "lower_mark_eV": -6.3, "upper_mark_eV": -1.8}}, "shares_within_0.3_eV_of_the_valence_band_top_percent": {"Pt 5d": 51, "F 2p": 47, "the rest": 2}, "shares_within_0.3_eV_of_the_conduction_band_bottom_percent": {"Pt 5d": 56, "F 2p": 38, "the rest": 5}, "shares_of_the_highest_filled_state_percent": {"Pt 5d": 49, "F 2p": 49, "the rest": 1}, "shares_of_the_lowest_empty_state_percent": {"Pt 5d": 57, "F 2p": 37, "H 1s": 1, "the rest": 6}}, "structure": {"cell": {"a": 5.366, "b": 7.96, "c": 8.587, "beta": 92.31}, "sites": [["K", "4e", 0.4279, 0.1873, 0.7157], ["Pt", "2a", 0, 0, 0], ["H", "4e", 0.1434, 0.6589, 0.0501], ["F", "4e", 0.0932, 0.2345, 0.9668], ["F", "4e", 0.1741, 0.0034, 0.2029], ["F", "4e", 0.2996, 0.5714, 0.4002], ["F", "4e", 0.3025, 0.6039, 0.0575]], "relaxed_in": "r²SCAN", "starting_structure": "a guess, made by putting other elements into another crystal's structure, and relaxing or resizing it with learned potentials"}, "ground_state": {"method": "r²SCAN", "program": "our DFT code", "energy_above_hull_meV_per_atom": 0, "magnetic_order": "none"}, "notes_on_the_results": {"notes": ["The highest energy at which K 3p holds most of the states is −10.69 eV, and the next band begins 3.10 eV above that."]}, "run_times": {"this_property": ["Our DFT code, r²SCAN single point with density of states (26 atoms, 60 k-points, 539-point k-mesh for the density of states): 42 s on 16 vCPUs (Intel Xeon)."]}}